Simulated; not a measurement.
{"material": "P-4m2 AlInP₂(100) [zincblende (110)] on Fm-3m ZrO₂(110)", "family": "junctions of semiconductors and insulators", "design": {"substrate": "ZrO2 Fm-3m", "film": "AlInP2", "fit": 1}, "method": "One abrupt interface between two stoichiometric slabs in vacuum, at 0 K, with the film strained to the substrate. Indices are on the axes of each space group's standard setting. Each crystal was relaxed beforehand in r²SCAN+rVV10 in VASP. The learned potential PET-MAD ranked its faces and endings, and with D3 chose the arrangement, and but for magnetic metals and some other magnets set the film's thinning and inner displacements and each slab's far face, which DFT holds as they are. r²SCAN+rVV10 in our DFT code (PAW, 480 eV, dipole correction) relaxed up to 6 Å on each side of the interface, and the same atoms of each slab alone, for up to three pairs of endings. The values are those of the pair with the highest work of separation less the cost of its two cuts, which is the potential's less what the bare slabs gain in DFT. Band edges are those of the unstrained bulk crystals in HSE06, plus any spin–orbit shift from r²SCAN in VASP, lined up by the atoms' potentials in each slab's middle, and followed to the interface along any field there.", "check_against_measurements": {"summary": "The valence offsets were compared with published measurements on 103 pairs, whatever face was measured, and the conduction offsets on 40, many of them derived from measured gaps. They were 0.91 and 0.93 eV off (root mean square). Half of the valence offsets were within 0.38 eV, but 19 missed by over 1 eV, and the worst by 3.9 eV. Sorted afterwards, those with a face that is said to be made neutral by a partly filled plane, or with a warning of a field, did no better than predicting no change, and those with a gap of over 6 eV were about 1.2 eV off. The work and the dipole are unchecked. About a fifth of the library was added after this comparison: most of its magnets, ordered alloys and semimetals, every crystal of over 24 atoms, and those with Pr, Nd or a noble gas.", "properties": {"valence offset": {"bar": "missed, with a mean error in a change of 0.92 eV, against a bar of 0.35 and 1.76 for predicting no change", "least_change_taken_as_resolved": "0.95 eV"}, "conduction offset": {"bar": "missed, with a mean error in a change of 0.70 eV, against a bar of 0.35 and 1.42 for predicting no change", "least_change_taken_as_resolved": "0.95 eV"}}}, "known_limit": "Our DFT code often warns that a k-mesh, which is shifted off Γ, lacks the crystal's symmetry. For 107 bulk crystals with that warning, the HSE06 gaps were within 0.1 eV of VASP's. Its effect on the slabs is untested.", "warnings": ["Under this face, AlInP₂'s ordered cell has planes with unlike shares of In and Al, where a random alloy's are alike. So its bare levels and the values belong to this ordering and ending, and needn't be the alloy's.", "AlInP₂ is a small ordered cell, which stands for a crystal whose mixed atoms are usually disordered. Its gap and band edges may differ from a random one's by a few tenths of an eV.", "Nothing tests how far the two crystals would react in time, or whether this interface could be grown. Other faces, endings or oxygen contents can give very different values."], "caution": "Some of these results are doubtful; see the notes after them.", "substrate": {"formula": "ZrO2", "space_group": "Fm-3m", "lattice_lengths_A": [5.081, 5.081, 5.081], "face": "(110)", "cells_in_the_ending": 1, "outer_planes_before_relaxing": "ZrO₂, ZrO₂ at 1.8 Å", "on_the_relaxed_bare_face": "each element's outermost atom lies at a depth of 0.0 Å for O and 0.3 Å for Zr", "hse06_gap_eV": 5.0, "r2scan_rvv10_gap_without_spin_orbit_coupling_eV": 3.89, "spin_orbit_coupling_included": true, "bare_ionisation_energy_eV": 6.54, "bare_electron_affinity_eV": 1.55}, "film": {"formula": "AlInP2", "space_group": "P-4m2", "lattice_lengths_A": [4.0, 4.0, 5.688], "face": "(100)", "cells_in_the_ending": 1, "outer_planes_before_relaxing": "AlP, InP at 2.0 Å", "on_the_relaxed_bare_face": "each element's outermost atom lies at a depth of 0.0 Å for P, 0.6 Å for Al and 2.0 Å for In", "note": "The lattice lengths are the unstrained crystal's, and the bare levels the strained film's.", "hse06_gap_eV": 2.19, "r2scan_rvv10_gap_without_spin_orbit_coupling_eV": 1.84, "spin_orbit_coupling_included": true, "bare_ionisation_energy_eV": 6.06, "bare_electron_affinity_eV": 3.87}, "fit": "3 cells of AlInP₂(100) on 4 of ZrO₂(110), with [011] along [1-10], in 73.0 Å² and 192 atoms; the film is strained by +3.7% and +3.1% in the plane and −1.9% along its normal", "values": {"valence_offset_eV": 3.12, "conduction_offset_eV": 0.32, "work_of_separation_J_per_m2": 1.29, "shortest_distance_across_A": 1.72, "interface_dipole_eV": 2.64, "alignment": "staggered (type II), with the lower conduction edge in ZrO₂ and the higher valence edge in AlInP₂"}, "standard_errors": {}, "definitions": {"valence_offset_eV": "The film's valence edge less the substrate's.", "conduction_offset_eV": "The film's conduction edge less the substrate's.", "work_of_separation_J_per_m2": "The energy to part the interface into two relaxed slabs, with the film still strained.", "shortest_distance_across_A": "The shortest distance between an atom of the substrate and one of the film.", "interface_dipole_eV": "How far joining raises the film's levels against the substrate's, from where a common vacuum level puts them."}, "search": ["the learned potential PET-MAD, with D3's dispersion, relaxed 32 placings of 2 pairs of endings, and has a work of separation of 1.42 J/m² for this one", "ZrO₂ ends, before relaxing and in one cell of its face, in ZrO₂, ZrO₂ at 1.8 Å", "AlInP₂ ends, before relaxing and in one cell of its face, in AlP, InP at 2.0 Å", "AlInP₂'s indices are on its ordered cell's axes, and its (100) is the (110) face of its parent zincblende"], "other_endings": ["in the same DFT with AlInP₂ ending in InP, AlP at 2.0 Å, which ranks 0.51 J/m² behind: valence offset +2.46 eV, conduction offset −0.35 eV, dipole +1.83 eV and work of separation 0.78 J/m², with a bare ionisation energy of 5.92 eV for AlInP₂ and In–O nearest across (its joined cell's furthest atom, of O, moved 1.41 Å; less sure, for a rearranged joined cell and the start of a reaction or of mixing)"], "bonding": "shortest distance across 1.72 Å (Al–O, the film's atom first); contacts within 1.17 times their covalent radii and 0.7 Å of both atoms' shortest: Al–O 2.7 per nm² at 1.72–1.76 Å, P–Zr 2.7 per nm² at 2.77–2.83 Å", "structure": {"cell_A": [[7.185, 0.0, 0.0], [0.0, 10.161, 0.0], [0.0, 0.0, 51.84]], "symbols": "Zr O O Zr O O Zr O O Zr O O Zr O O Zr O O Zr O O Zr O O Zr O O Zr O O Zr O O Zr O O Zr O O Zr O O Zr O O Zr O O Zr O O Zr O O Zr O O Zr O O Zr O O Zr O O Zr O O Zr O O Zr O O Zr O O Zr O O Zr O O Zr O O Zr O O Zr O O Zr O O Zr O O Zr O O Zr O O Zr O O Zr O O Zr O O Zr O O Zr O O Zr O O Zr O O Zr O O Zr O O In P Al P In P Al P In P Al P In P Al P In P Al P In P Al P In P Al P In P Al P In P Al P In P Al P In P Al P In P Al P In P Al P In P Al P In P Al P", "substrate_atoms": 132, "positions_from_the_learned_potential_A": [[0.0, 10.16, 6.92], [1.8, 1.23, 6.66], [1.8, 3.86, 6.66], [1.8, 2.54, 8.31], [0.0, 3.8, 8.49], [0.0, 1.27, 8.49], [7.18, 0.0, 10.36], [1.8, 1.27, 10.29], [1.8, 3.82, 10.29], [1.8, 2.54, 12.07], [0.0, 3.81, 12.07], [0.0, 1.27, 12.07], [0.0, 0.0, 13.87], [1.8, 1.27, 13.87], [1.8, 3.81, 13.87], [1.8, 2.54, 15.67], [0.0, 3.81, 15.67], [0.0, 1.27, 15.67], [0.0, 0.0, 17.46], [1.8, 1.27, 17.46], [1.8, 3.81, 17.46], [1.8, 2.54, 19.26], [0.0, 3.81, 19.26], [0.0, 1.27, 19.26], [7.17, 0.06, 21.03], [1.78, 1.27, 20.96], [1.8, 3.83, 21.11], [1.79, 2.65, 22.97], [7.08, 3.77, 22.82], [0.1, 1.3, 22.83], [0.13, 0.02, 24.62], [1.79, 1.31, 24.81], [1.81, 4.17, 24.49], [0.0, 5.08, 6.92], [1.8, 6.31, 6.66], [1.8, 8.94, 6.66], [1.8, 7.62, 8.31], [0.0, 8.88, 8.49], [0.0, 6.35, 8.49], [7.18, 5.08, 10.36], [1.8, 6.35, 10.29], [1.8, 8.9, 10.29], [1.8, 7.62, 12.07], [0.0, 8.89, 12.07], [0.0, 6.35, 12.07], [0.0, 5.08, 13.87], [1.8, 6.35, 13.87], [1.8, 8.89, 13.87], [1.8, 7.62, 15.67], [0.0, 8.89, 15.67], [0.0, 6.35, 15.67], [0.0, 5.08, 17.46], [1.8, 6.35, 17.46], [1.8, 8.89, 17.46], [1.8, 7.62, 19.26], [0.0, 8.89, 19.26], [0.0, 6.35, 19.26], [0.03, 5.03, 21.01], [1.8, 6.38, 20.98], [1.82, 8.93, 21.2], [1.84, 7.68, 22.8], [6.97, 8.89, 22.96], [0.31, 6.31, 23.0], [7.06, 5.02, 24.57], [3.4, 5.92, 26.18], [1.77, 8.83, 24.51], [3.59, 10.16, 6.92], [5.39, 1.23, 6.66], [5.39, 3.86, 6.66], [5.39, 2.54, 8.31], [3.59, 3.8, 8.49], [3.59, 1.27, 8.49], [3.59, 0.0, 10.36], [5.39, 1.27, 10.29], [5.39, 3.82, 10.29], [5.39, 2.54, 12.07], [3.59, 3.81, 12.07], [3.59, 1.27, 12.07], [3.59, 0.0, 13.87], [5.39, 1.27, 13.87], [5.39, 3.81, 13.87], [5.39, 2.54, 15.67], [3.59, 3.81, 15.67], [3.59, 1.27, 15.67], [3.59, 0.0, 17.46], [5.39, 1.27, 17.46], [5.39, 3.81, 17.46], [5.39, 2.54, 19.26], [3.59, 3.81, 19.26], [3.59, 1.27, 19.26], [3.6, 0.06, 21.0], [5.38, 1.27, 21.12], [5.4, 3.84, 20.96], [5.38, 2.4, 22.97], [3.7, 3.7, 22.79], [3.41, 1.23, 22.83], [3.37, 0.05, 24.62], [5.31, 0.88, 24.43], [5.44, 3.78, 24.7], [3.59, 5.08, 6.92], [5.39, 6.31, 6.66], [5.39, 8.94, 6.66], [5.39, 7.62, 8.31], [3.59, 8.88, 8.49], [3.59, 6.35, 8.49], [3.59, 5.08, 10.36], [5.39, 6.35, 10.29], [5.39, 8.9, 10.29], [5.39, 7.62, 12.07], [3.59, 8.89, 12.07], [3.59, 6.35, 12.07], [3.59, 5.08, 13.87], [5.39, 6.35, 13.87], [5.39, 8.89, 13.87], [5.39, 7.62, 15.67], [3.59, 8.89, 15.67], [3.59, 6.35, 15.67], [3.59, 5.08, 17.46], [5.39, 6.35, 17.46], [5.39, 8.89, 17.46], [5.39, 7.62, 19.26], [3.59, 8.89, 19.26], [3.59, 6.35, 19.26], [3.59, 5.02, 21.02], [5.42, 6.33, 21.18], [5.36, 8.9, 20.99], [5.42, 7.56, 22.8], [3.84, 8.86, 23.07], [3.4, 6.3, 22.94], [3.8, 5.03, 24.56], [5.49, 6.39, 24.48], [6.61, 9.59, 26.31], [3.82, 3.57, 44.63], [1.58, 2.62, 45.18], [0.56, 3.34, 43.17], [5.5, 2.39, 43.15], [4.16, 3.33, 41.13], [1.69, 2.54, 41.16], [0.58, 3.32, 39.19], [5.51, 2.37, 39.2], [4.17, 3.32, 37.24], [1.71, 2.53, 37.23], [0.58, 3.32, 35.27], [5.51, 2.37, 35.27], [4.17, 3.32, 33.31], [1.71, 2.53, 33.31], [0.57, 3.33, 31.37], [5.5, 2.4, 31.35], [4.18, 3.37, 29.33], [1.76, 2.51, 29.44], [0.26, 3.5, 27.95], [5.5, 2.35, 27.45], [6.22, 6.95, 44.63], [3.97, 6.0, 45.18], [2.96, 6.72, 43.17], [0.71, 5.77, 43.15], [6.56, 6.72, 41.13], [4.08, 5.93, 41.16], [2.98, 6.71, 39.19], [0.72, 5.76, 39.2], [6.57, 6.71, 37.24], [4.11, 5.92, 37.23], [2.98, 6.71, 35.27], [0.72, 5.76, 35.27], [6.57, 6.71, 33.31], [4.11, 5.92, 33.31], [2.93, 6.74, 31.38], [0.67, 5.77, 31.29], [6.45, 6.73, 29.28], [4.0, 5.95, 29.44], [2.81, 6.79, 27.54], [0.53, 5.76, 27.27], [1.43, 0.18, 44.63], [6.37, 9.39, 45.18], [5.35, 10.11, 43.17], [3.1, 9.16, 43.15], [1.77, 10.1, 41.13], [6.48, 9.31, 41.16], [5.37, 10.09, 39.19], [3.12, 9.14, 39.2], [1.78, 10.1, 37.24], [6.5, 9.3, 37.23], [5.37, 10.09, 35.27], [3.12, 9.14, 35.27], [1.78, 10.1, 33.31], [6.5, 9.3, 33.31], [5.39, 10.11, 31.36], [3.13, 9.18, 31.33], [1.89, 10.09, 29.23], [6.63, 9.27, 29.53], [5.56, 10.1, 27.62], [3.32, 9.22, 27.28]], "relaxed_positions_A": [[0.0, 10.16, 6.92], [1.8, 1.23, 6.66], [1.8, 3.86, 6.66], [1.8, 2.54, 8.31], [0.0, 3.8, 8.49], [0.0, 1.27, 8.49], [7.18, 0.0, 10.36], [1.8, 1.27, 10.29], [1.8, 3.82, 10.29], [1.8, 2.54, 12.07], [0.0, 3.81, 12.07], [0.0, 1.27, 12.07], [0.0, 0.0, 13.87], [1.8, 1.27, 13.87], [1.8, 3.81, 13.87], [1.8, 2.54, 15.67], [0.0, 3.81, 15.67], [0.0, 1.27, 15.67], [0.0, 0.0, 17.46], [1.8, 1.27, 17.46], [1.8, 3.81, 17.46], [1.8, 2.54, 19.26], [0.0, 3.81, 19.26], [0.0, 1.27, 19.26], [7.15, 0.07, 21.06], [1.78, 1.35, 20.98], [1.79, 3.89, 21.11], [1.79, 2.61, 22.94], [7.05, 3.7, 22.8], [0.11, 1.23, 22.85], [0.12, -0.04, 24.66], [1.77, 1.27, 24.83], [1.81, 4.11, 24.44], [0.0, 5.08, 6.92], [1.8, 6.31, 6.66], [1.8, 8.94, 6.66], [1.8, 7.62, 8.31], [0.0, 8.88, 8.49], [0.0, 6.35, 8.49], [7.18, 5.08, 10.36], [1.8, 6.35, 10.29], [1.8, 8.9, 10.29], [1.8, 7.62, 12.07], [0.0, 8.89, 12.07], [0.0, 6.35, 12.07], [0.0, 5.08, 13.87], [1.8, 6.35, 13.87], [1.8, 8.89, 13.87], [1.8, 7.62, 15.67], [0.0, 8.89, 15.67], [0.0, 6.35, 15.67], [0.0, 5.08, 17.46], [1.8, 6.35, 17.46], [1.8, 8.89, 17.46], [1.8, 7.62, 19.26], [0.0, 8.89, 19.26], [0.0, 6.35, 19.26], [0.02, 5.04, 21.05], [1.8, 6.45, 20.97], [1.81, 9.0, 21.21], [1.83, 7.68, 22.79], [6.98, 8.83, 22.97], [0.35, 6.24, 23.0], [7.05, 4.97, 24.58], [3.4, 5.91, 26.14], [1.78, 8.79, 24.53], [3.59, 10.16, 6.92], [5.39, 1.23, 6.66], [5.39, 3.86, 6.66], [5.39, 2.54, 8.31], [3.59, 3.8, 8.49], [3.59, 1.27, 8.49], [3.59, 0.0, 10.36], [5.39, 1.27, 10.29], [5.39, 3.82, 10.29], [5.39, 2.54, 12.07], [3.59, 3.81, 12.07], [3.59, 1.27, 12.07], [3.59, 0.0, 13.87], [5.39, 1.27, 13.87], [5.39, 3.81, 13.87], [5.39, 2.54, 15.67], [3.59, 3.81, 15.67], [3.59, 1.27, 15.67], [3.59, 0.0, 17.46], [5.39, 1.27, 17.46], [5.39, 3.81, 17.46], [5.39, 2.54, 19.26], [3.59, 3.81, 19.26], [3.59, 1.27, 19.26], [3.61, 0.08, 21.05], [5.37, 1.35, 21.12], [5.4, 3.96, 20.89], [5.37, 2.34, 23.06], [3.72, 3.65, 22.74], [3.4, 1.19, 22.86], [3.34, -0.01, 24.69], [5.31, 0.8, 24.43], [5.43, 3.73, 24.7], [3.59, 5.08, 6.92], [5.39, 6.31, 6.66], [5.39, 8.94, 6.66], [5.39, 7.62, 8.31], [3.59, 8.88, 8.49], [3.59, 6.35, 8.49], [3.59, 5.08, 10.36], [5.39, 6.35, 10.29], [5.39, 8.9, 10.29], [5.39, 7.62, 12.07], [3.59, 8.89, 12.07], [3.59, 6.35, 12.07], [3.59, 5.08, 13.87], [5.39, 6.35, 13.87], [5.39, 8.89, 13.87], [5.39, 7.62, 15.67], [3.59, 8.89, 15.67], [3.59, 6.35, 15.67], [3.59, 5.08, 17.46], [5.39, 6.35, 17.46], [5.39, 8.89, 17.46], [5.39, 7.62, 19.26], [3.59, 8.89, 19.26], [3.59, 6.35, 19.26], [3.6, 5.03, 21.04], [5.42, 6.42, 21.18], [5.37, 8.98, 20.98], [5.39, 7.54, 22.84], [3.81, 8.83, 23.05], [3.38, 6.26, 22.94], [3.77, 4.98, 24.56], [5.49, 6.33, 24.45], [6.6, 9.49, 26.31], [3.85, 3.5, 44.64], [1.6, 2.55, 45.2], [0.59, 3.27, 43.18], [5.52, 2.32, 43.17], [4.19, 3.27, 41.14], [1.71, 2.48, 41.18], [0.61, 3.26, 39.21], [5.54, 2.31, 39.21], [4.2, 3.26, 37.25], [1.74, 2.47, 37.25], [0.61, 3.26, 35.28], [5.54, 2.31, 35.29], [4.2, 3.26, 33.33], [1.74, 2.47, 33.32], [0.61, 3.26, 31.38], [5.53, 2.34, 31.35], [4.23, 3.3, 29.33], [1.79, 2.45, 29.44], [0.29, 3.41, 27.93], [5.53, 2.28, 27.39], [6.24, 6.89, 44.64], [4.0, 5.94, 45.2], [2.98, 6.66, 43.18], [0.73, 5.71, 43.17], [6.58, 6.65, 41.14], [4.11, 5.86, 41.18], [3.0, 6.64, 39.21], [0.75, 5.7, 39.21], [6.59, 6.65, 37.25], [4.13, 5.85, 37.25], [3.0, 6.64, 35.28], [0.75, 5.7, 35.29], [6.59, 6.65, 33.33], [4.13, 5.85, 33.32], [2.97, 6.66, 31.39], [0.69, 5.71, 31.29], [6.48, 6.65, 29.3], [4.03, 5.88, 29.42], [2.83, 6.73, 27.54], [0.54, 5.68, 27.24], [1.45, 0.12, 44.64], [6.39, 9.33, 45.2], [5.38, 10.05, 43.18], [3.13, 9.1, 43.17], [1.79, 10.04, 41.14], [6.5, 9.25, 41.18], [5.4, 10.03, 39.21], [3.14, 9.08, 39.21], [1.8, 10.03, 37.25], [6.53, 9.24, 37.25], [5.4, 10.03, 35.28], [3.14, 9.08, 35.29], [1.8, 10.03, 33.33], [6.53, 9.24, 33.32], [5.42, 10.05, 31.38], [3.16, 9.11, 31.33], [1.91, 10.03, 29.27], [6.66, 9.19, 29.54], [5.59, 10.04, 27.65], [3.34, 9.16, 27.28]], "largest_force_eV_per_A": 0.057}, "notes_on_the_results": {"warnings": ["The joined cell has rearranged, moving an atom of O in ZrO₂ by 2.2 Å, and another search could end elsewhere.", "The crystals have begun to react or mix, and the values include that. These atoms have lost at least half of their shortest bonds to their own crystal, and are bonded to the other: 2 O of ZrO₂ (from Zr to Al)."]}, "run_times": ["structure search with the learned potential PET-MAD and D3 (192 atoms): 994 s on 16 vCPUs (AMD EPYC).", "r²SCAN+rVV10 potentials and edges of a bulk crystal in our DFT code, 2 runs (3 to 4 atoms): 3 to 5 s each on 16 vCPUs (AMD EPYC).", "HSE06 band edges of a bulk crystal in our DFT code, 2 runs (3 to 4 atoms): 7 s each on 16 vCPUs (AMD EPYC, Intel Xeon).", "r²SCAN+rVV10 relaxation of a slab in our DFT code, 5 runs (60 to 192 atoms): 37 to 645 s each on 16 vCPUs (AMD EPYC, Intel Xeon).", "r²SCAN+rVV10 single point of a slab in our DFT code, 5 runs (60 to 192 atoms): 37 to 180 s each on 16 vCPUs (AMD EPYC, Intel Xeon)."]}